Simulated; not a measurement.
{"formula": "TiTa3In2C2", "space_group": "P3m1", "property": "plasma frequency and Fermi velocity", "method": {"name": "r²SCAN", "program": "The DFT code and BoltzTraP2 26.3.1", "known_error": "In our tests on 28 metals, its plasma frequencies missed the measured ones by 13% in the median and were mostly too high, most of all in the magnets Fe and FeSn, at 1.7 and 2.6 times the measured."}, "notes": ["BoltzTraP2 interpolated the bands from 181 irreducible k-points. The sums over the Fermi surface are at 300 K, without spin–orbit coupling. The plasma frequency is Drude's, unscreened. All electrons are taken to have one mean free path λ, which isn't calculated. Correlations that make electrons heavier are left out."], "structure": {"cell": {"a": 3.132, "c": 14.441}, "sites": [["Ti", "1a", 0, 0, 0], ["Ta", "1a", 0, 0, 0.3339], ["Ta", "1b", "1/3", "2/3", 0.5022], ["Ta", "1b", "1/3", "2/3", 0.8372], ["In", "1a", 0, 0, 0.6696], ["In", "1b", "1/3", "2/3", 0.1654], ["C", "1c", "2/3", "1/3", 0.4177], ["C", "1c", "2/3", "1/3", 0.9233]], "relaxed_in": "r²SCAN", "starting_structure": "a guess, made by putting other elements into a structure that a learned potential had relaxed, and scaling its cell"}, "values": {"plasma_frequency_eV": 3.57, "rms_fermi_velocity_1e5_m_per_s": 4.45, "resistivity_times_mean_free_path_1e-16_ohm_m2": 19.0, "lowest_plasma_frequency_eV": 2.25, "highest_plasma_frequency_eV": 4.07, "resistivity_times_mean_free_path_along_best_axis_1e-16_ohm_m2": 14.8, "resistivity_times_mean_free_path_along_worst_axis_1e-16_ohm_m2": 44.5}, "ground_state": {"method": "r²SCAN", "program": "dft", "energy_above_hull_meV_per_atom": 27, "magnetic_order": "none"}, "notes_on_the_results": {"notes": ["The plasma frequency is 4.07 eV in the ab plane and 2.25 along c, with a root mean square of 3.57. On their own k-mesh, these sums have 0.38 states per eV and atom at the Fermi level.", "The resistivity times λ is 14.8 × 10⁻¹⁶ Ω m² in the ab plane and 44.5 along c, with a harmonic mean of 19.0."]}, "run_times": {"this_property": ["r²SCAN single point with band energies (8 atoms, 441 k-points, bands at 100 k-points): 19 s on 4 vCPUs (AMD EPYC).", "r²SCAN single point with band energies, 2 runs (8 atoms, 441 k-points): 11 s (bands at 181 k-points) and 17 s (bands at 320 k-points) on 16 vCPUs (AMD EPYC).", "BoltzTraP2, band interpolation and Boltzmann transport, 2 runs (8 atoms, 6 bands): 5 s (100 irreducible k-points) and 7 s (181 irreducible k-points) on 4 vCPUs (AMD EPYC).", "Together these used 9.5 vCPU-minutes."]}}